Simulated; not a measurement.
{"reaction": "Ga(C2H5)3 + Al(CH3)3 → Ga(C2H5)2(CH3) + Al(C2H5)(CH3)2", "what": "Exchange of ligands in the gas: C2H5 on Ga changes places with CH3 on the Al of Al(CH3)3.", "about": "One reaction of two uncharged molecules in the gas. The first is a precursor for atomic layer or chemical vapour deposition, a fragment of one or the product of its earlier exchanges, and the other a co-reactant, etchant, by-product or radical that it may meet. Such reactions run where doses overlap, and are only analogues of those on a surface. The reaction was listed by rule, so the same pair may react faster in another way, and its molecules may never have been made. Each is taken as a monomer, though some, such as BH3 and many of Al's, dimerise. Formulas show which atoms are joined, and no multiple bonds.", "method": {"program": "PySCF 2.15.1, in Gaussian basis sets with density fitting. Elements beyond Kr have scalar-relativistic core potentials, and lighter ones no relativity.", "search": "The learned potential OrbMol-v2 searched each molecule's shapes, conformers and spins. It sought the path from random guesses with the bonds half made, and by drawing the free molecules together, and followed each saddle down on both sides. Isomers of one complex are taken to interconvert freely.", "structures": "The lowest few forms of each molecule and the lowest path's saddles were relaxed in ωB97X-D3(BJ), in def2-TZVP with def2-SVP on C and H. So were that path's intermediates, and the reactants' complex and the deepest one where the potential binds them by over 34 kJ/mol, in one whole spin. That functional also gave the harmonic vibrations (by finite differences), the dipoles, the Mayer bond orders and the Hirshfeld charges, whose free atoms are spherical, spin-restricted Hartree–Fock ones.", "energies": "Single points on those structures in def2-TZVPD, with no counterpoise correction. ωB97M-V is the main method, and each molecule has the spin that is lowest in it. Open shells are unrestricted, and so is a singlet saddle, pair's complex or molecule with a partly filled d shell, where ωB97X-D3(BJ) finds that lower. Those states were tested for stability only in that functional, from which the others start. The d⁰ molecules of Cr, Ru and Os were tested too, unless a doubt says otherwise, but are taken as open shells only where all four functionals prefer that by 8 kJ/mol or more, since exact exchange favours it. Other singlet molecules are restricted and untested. r²SCAN has no exact exchange, and usually puts barriers too low. Spin–orbit coupling is left out, but for the levels of free O, OH and halogen atoms, which are from separate first-order PBE0 runs in our DFT code.", "CCSD(T)": "On restricted Hartree–Fock orbitals with a frozen core, in def2-TZVPP, plus MP2's change on going to def2-QZVPP. It isn't extrapolated to a complete basis. Transition metals' outer s and p shells, and the d shells of Ga to Br and In to I, are correlated in these valence bases with no counterpoise correction, which overbinds their saddles and complexes (by up to 26 kJ/mol, or 39%, in a few tests in MP2).", "thermal_terms": "Ideal gases at 1 bar, of rigid rotors with unscaled harmonic vibrations, each in one conformer. The entropy of modes under about 100 cm⁻¹ is damped by Grimme's formula. All the methods share these terms.", "rates": "Transition-state theory from the free reactants over each saddle, with Eckart's tunnelling. That is in series with their meeting, as hard spheres 5 Å across, and with the products' parting, by detailed balance with such a meeting (or for a single product, with its falling apart at kT/h). They're forward rates, in the limit of high pressure, with any complex in a steady state. An error of 10 kJ/mol changes one eightfold at 300 °C. The shared entropies' error can be tenfold too, and isn't in the spread."}, "known_errors": ["Against measurements on small molecules, ωB97M-V missed three of our five marks. Its reaction enthalpies are off by 7 kJ/mol on average (8%) in 27 cases with no transition metal, which passed, and by 20 (24%) in 14 with one, which missed. Its 16 rates of abstraction are off threefold on average, which passed. Its 12 other rates are off twentyfold, and their changes between like cases by 106%, which missed. The worst are its only two of transition metals: Ti(NMe2)4 with NH3 is ten million times too slow, for no known reason, and Fe(CO)4 with H2, which changes spin, 20,000 times too fast. Its 20 activation energies are off by 7 kJ/mol (42%), which missed. In that order CCSD(T), which lacks that Ti case, is off by 6%, 16%, elevenfold, eightfold and 21%. Four more cases have no calculated rate. Nearly all the rates are of silanes and germanes, and none is of Mo, W, Ru, Rh or Ir, nor of an exchange between centres, a silylation, an addition to an oxo or a transfer of O.", "In 47 random cases with a rate, most of them small, a separate search from other random starts gave one over ten times higher in 1 (2%), by 300,000 times, and over ten times lower in 2.", "DFT refines only the potential's lowest saddle for a stage, unless that fails. "], "molecules": {"Ga(C2H5)3": {"spin": "singlet", "reacting_bonds": ["Ga–C 1.98 Å, order 1.01"], "charges_e": ["Ga +0.50"], "dipole_D": 0.0, "symmetry_number": 3}, "Al(CH3)3": {"spin": "singlet", "reacting_bonds": ["Al–C 1.96 Å, order 1.05"], "dipole_D": 0.01, "symmetry_number": 6}, "Ga(C2H5)2(CH3)": {"spin": "singlet", "reacting_bonds": ["Ga–C 1.97 Å, order 1.05"], "charges_e": ["Ga +0.51"], "dipole_D": 0.09, "symmetry_number": 1}, "Al(C2H5)(CH3)2": {"spin": "singlet", "reacting_bonds": ["Al–C 1.96 Å, order 1.01"], "charges_e": ["Al +0.58"], "dipole_D": 0.1, "symmetry_number": 1}}, "reaction_enthalpy_at_298_K_kJ_mol": {"ωB97M-V": 2.7, "PW6B95-D3(BJ)": 2.4, "PBE0-D3(BJ)": 2.6, "r²SCAN-D4": 3.3, "CCSD(T)": 4.4, "range": "2.0 kJ/mol, of values near zero", "signs": "agree"}, "of_which_zero_point_kJ_mol": 0.6, "reaction_entropy_at_298_K_J_mol_K": 21.9, "ωB97M-V_reaction_free_energy_at_1_bar_kJ_mol": {"100 °C": -5.6, "200 °C": -8.0, "300 °C": -10.3, "400 °C": -12.7}, "paths": [{"whole_spin": "singlet", "tries": 340, "path": "The lowest that one search found. A lower one may exist.", "another_search": "Those tries were in two searches, of which the other gave a path that DFT didn't confirm whole.", "stages": [{"no_barrier": "On the potential the free reactants can fall together into an intermediate with both the old and the new bonds with no barrier. ωB97X-D3(BJ) single points at 17 places on that approach, from +5 to -94 kJ/mol over those molecules in their lowest spins, show none over 4 kJ/mol, though one between two of them wouldn't show, and that functional and basis tend to bind more than ωB97M-V does."}, {"no_barrier": "On the potential the free products can fall together into an intermediate with both the old and the new bonds with no barrier. ωB97X-D3(BJ) single points at 22 places on that approach, from +5 to -98 kJ/mol over those molecules in their lowest spins, show none over 4 kJ/mol, though one between two of them wouldn't show, and that functional and basis tend to bind more than ωB97M-V does."}], "lowest_complexes_found": [{"what": "an intermediate with both the old and the new bonds", "enthalpy_over_the_free_reactants_at_298_K_kJ_mol": {"ωB97M-V": -61.5, "PW6B95-D3(BJ)": -65.7, "PBE0-D3(BJ)": -67.7, "r²SCAN-D4": -69.8, "range": "8.3 kJ/mol, 13% of their mean size", "signs": "agree"}, "entropy_at_298_K_J_mol_K": -209.4, "parting": ["Ga–C 2.18 Å, order 0.51", "Al–C 2.13 Å, order 0.62"], "forming": ["Ga–C 2.19 Å, order 0.54", "Al–C 2.16 Å, order 0.54"], "other_bonds_between_the_two": ["Ga–Al 2.56 Å, order 0.21"], "charge_on_the_first_reactants_atoms_e": 0.05}, {"what": "the products' complex", "enthalpy_over_the_free_reactants_at_298_K_kJ_mol": {"ωB97M-V": -60.6, "PW6B95-D3(BJ)": -63.8, "PBE0-D3(BJ)": -67.0, "r²SCAN-D4": -69.0, "range": "8.4 kJ/mol, 13% of their mean size", "signs": "agree"}, "entropy_at_298_K_J_mol_K": -199.8, "parting": ["Ga–C 3.67 Å, order 0.00", "Al–C 2.13 Å, order 0.58"], "forming": ["Ga–C 2.18 Å, order 0.57", "Al–C 1.97 Å, order 1.08"], "other_bonds_between_the_two": ["Ga–Al 2.54 Å, order 0.25", "Ga–C 2.18 Å, order 0.54"], "charge_on_the_first_reactants_atoms_e": -0.09}]}], "rates": {"no_saddle": "The methods enter only by the reaction's free energy, so their agreement says nothing of the rate's error.", "°C": [100, 200, 300, 400], "log10_rate_constant_cm3_per_molecule_and_s": {"hard spheres": [-9.6, -9.5, -9.5, -9.4]}, "ωB97M-V_log10_chance_per_collision": [-0.1, -0.1, 0.0, 0.0], "ωB97M-V_limited_at_300_°C_by": "the reactants' meeting, so this is only a ceiling, and the need to line up can make the real rate far lower"}, "run_times": ["search over shapes, conformers and spins, with the learned potential OrbMol-v2, 4 runs (13 to 22 atoms): 26 to 60 s each on 4 vCPUs (AMD EPYC, Intel Xeon).", "ωB97X-D3(BJ) relaxations and vibrations, and single points in four functionals, in PySCF, 2 runs (19 to 22 atoms): 857 to 920 s each on 8 vCPUs (AMD EPYC).", "ωB97X-D3(BJ) relaxations and vibrations, and single points in four functionals, in PySCF, 2 runs (13 to 16 atoms): 320 to 486 s each on 4 vCPUs (AMD EPYC).", "search for a reaction's path, with the learned potential OrbMol-v2, 2 runs (35 atoms): 1,918 to 4,306 s each on 16 vCPUs (AMD EPYC, Intel Xeon).", "ωB97X-D3(BJ) saddle search and vibrations, and single points in four functionals, in PySCF (35 atoms): 13,405 s on 16 vCPUs (AMD EPYC).", "ωB97X-D3(BJ) single points along a path, in PySCF, 3 runs (35 atoms): 467 to 966 s each on 16 vCPUs (AMD EPYC).", "ωB97X-D3(BJ) relaxation of a complex, its vibrations, and single points in four functionals, in PySCF, 6 runs (35 atoms): 3,310 to 9,551 s each on 16 vCPUs (AMD EPYC, Intel Xeon).", "CCSD(T) in a triple-zeta basis, and MP2 in that and a quadruple-zeta one, in PySCF (22 atoms): 4,328 s on 32 vCPUs (AMD EPYC).", "CCSD(T) in a triple-zeta basis, and MP2 in that and a quadruple-zeta one, in PySCF (13 atoms): 398 s on 8 vCPUs (AMD EPYC).", "CCSD(T) in a triple-zeta basis, and MP2 in that and a quadruple-zeta one, in PySCF, 2 runs (16 to 19 atoms): 735 to 3,133 s each on 16 vCPUs (AMD EPYC)."]}